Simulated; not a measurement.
{"subject": "Diffusion of Cl along the coincidence interface of Cu(111) with N-terminated WC-type TaN(0001)", "series": ["Solutes and the host's own atoms diffusing along the coincidence interface of Cu(111) with N-terminated WC-type TaN(0001), in which the moving element changes", "Diffusion of Cl along interfaces of Cu (fcc), in which the liner or cap changes"], "method": "Plane-wave PAW r²SCAN, at a cutoff of 510 eV, with no spin–orbit coupling, zero-point energy, tunnelling or entropy. The periodic cell has 147 sites and one defect, 8.8 Å from its images. Its size is fixed, as are the atoms at its second interface, 14.0 Å away through the Cu and 9.9 Å on the other side. The perfect crystal's cell has 108 sites, and meshes that are about as dense. A learned potential proposed the defect's forms and the hops between them, some of several atoms at once, from 4.5 Å into the Cu, where heights are negative, to 1.0 Å beyond the interface. The guest wasn't tried on the sites of the TaN or inside that, where it may lie lower. An optimiser of ours then relaxed on r²SCAN's forces the forms that might be lowest, and the forms and saddles of the lowest routes, aiming at 0.03 eV/Å, on 6 k-points and with a Gaussian smearing of 0.25 eV. Those runs had no spin. It passed by those of the host's hops that the potential, corrected by the case's DFT results, put about 0.3 eV or more under their route's top. Hops in which atoms pass from site to site in a ring round the cell were left out. Each relaxed hop was traced from end to end, in steps that move no atom by more than about 1 Å, so a short one may have no points but its ends and its top. No frequencies were calculated. Each energy is a single point on 35 k-points, with a search for lower electronic states, extrapolated from a smearing of 0.15 eV. There the program solves a few k-points and interpolates to the rest, and the search's trials take a coarser mesh. The other methods are such single points on r²SCAN's deciding structures, on 35 k-points, scaled to their own volume of Cu: PBEsol (480 eV, lengths × 0.9964) and RPBE (480 eV, lengths × 1.0269). Lengths, charges and moments are r²SCAN's. A route is a chain of hops that carries Cl on without end, at least partly along the named direction, and its migration barrier is its highest point over that defect's lowest form. A guest and its vacancy or extra atom travel together, within about half the cell's width, so routes on which they part are left out. Each activation energy counts from the lowest state in its own cell, so where the interface binds the mover it can have a higher one than the crystal and still carry more. An activation energy adds the cost of forming that defect from the lowest state of Cl in the same cell, with the host's atoms taken from or given to the perfect crystal.", "known_errors": "In random cases without a gap, a second search, twice as hard and on another potential, changed the easiest direction's value by 0.03 eV on average (2% of the mean value), and by over 0.1 eV in 4 of 32, and the other direction's by 0.02 eV on average (1% of the mean value), and by over 0.1 eV in 3 of 32. In tests, mostly of metals' grain boundaries, a new search in a cell of about twice the area changed the easiest direction's value by 0.15 eV on average (8% of the mean value), and by over 0.1 eV in 7 of 12, and the other direction's by 0.13 eV on average (6% of the mean value), and by over 0.1 eV in 3 of 11. One ordered boundary or interface at 0 K isn't a real one, which is more disordered and has many routes.", "lab_check": "This sort missed its lab check, of activation energies along wires' interfaces. Differences between liners or caps were off by 0.39 eV, or 128% of their measured size. Real liners and caps are often amorphous, and ours are crystals.", "clean_interface": {"method": "r²SCAN", "surface_cells_of_wire_and_partner": [4, 3], "angle_between_their_shortest_lattice_vectors_deg": 30.0, "wire_strain_percent": 0, "partner_principal_strains_percent": [-0.6, -0.6], "wire_thickness_A": 14.0, "partner_thickness_A": 9.9, "wire_atoms_in_a_full_layer": 12, "wire_atoms_added_at_the_interface": 0, "wires_outer_layers": [{"atoms": 12, "spacing_from_the_partners_first_layer_A": 1.65}], "pairs_across_the_interface": {"Cu-N": {"shortest_A": 1.88, "within_2.44_A": {"pairs_per_nm2": 31.6, "mean_A": 2.1}}, "Cu-Ta": {"shortest_A": 2.92, "within_3.62_A": {"pairs_per_nm2": 40.6, "mean_A": 3.34}}}, "work_of_parting_one_layer_within_the_wire_J_m2": 3.32, "found_by": "learned potentials' searches over translations and the number of the wire's atoms, with the lowest forms relaxed in r²SCAN. The orientation and termination were chosen, and the interface was kept sharp."}, "in_the_perfect_crystal": [{"defect": "Cl on a site", "searched": {"PET-MAD": {"starts": 5, "forms": 1}, "r²SCAN": {"forms": 1}}, "forms": [{"form": "A", "Cl": {"neighbours_A": {"Cu": [2.6, 2.6, 2.61, 2.61, 2.61, 2.61, 2.61, 2.62, 2.62, 2.62, 2.62, 2.62]}, "next_atom_beyond_those_A": 3.58, "Voronoi_volume_A3": 12.6, "from_the_nearest_Cu_site_A": 0.01, "Bader_charge_e": -0.61}, "over_the_lowest_form_eV": {"r²SCAN": 0.0}}], "lowest_form_over_the_lowest_state_of_Cl_here_eV": {"r²SCAN": 0.0, "PBEsol": 0.0, "RPBE": 0.0}}, {"defect": "Cl in place of Cu, with one Cu vacancy", "searched": {"PET-MAD": {"starts": 20, "forms": 5, "paths": 17}, "r²SCAN": {"forms": 2, "paths": 1, "further_tops_looked_at": 3}}, "forms": [{"form": "A", "Cl": {"neighbours_A": {"Cu": [2.33, 2.33, 2.33, 2.33]}, "next_atom_beyond_those_A": 2.82, "Voronoi_volume_A3": 15.1, "from_the_nearest_Cu_site_A": 1.17, "Bader_charge_e": -0.59}, "emptiest_Cu_site_before_it_was_emptied": {"neighbours_A": {"Cu": [2.53, 2.53, 2.53, 2.53, 2.53, 2.53, 2.53, 2.53, 2.53, 2.53, 2.53, 2.53]}, "next_atom_beyond_those_A": 3.58, "Voronoi_volume_A3": 11.4}, "nearest_atom_to_that_site_now_A": 1.36, "Cl_to_that_A": 1.36, "over_the_lowest_form_eV": {"r²SCAN": 0.0}}, {"form": "B", "Cl": {"neighbours_A": {"Cu": [2.58, 2.58, 2.59, 2.59, 2.6, 2.6, 2.61, 2.62, 2.63, 2.63, 2.67, 2.68]}, "next_atom_beyond_those_A": 3.56, "Voronoi_volume_A3": 12.6, "from_the_nearest_Cu_site_A": 0.04, "Bader_charge_e": -0.61}, "emptiest_Cu_site_before_it_was_emptied": {"neighbours_A": {"Cu": [2.53, 2.53, 2.53, 2.53, 2.53, 2.53, 2.53, 2.53, 2.53, 2.53, 2.53, 2.53]}, "next_atom_beyond_those_A": 3.58, "Voronoi_volume_A3": 11.4}, "nearest_atom_to_that_site_now_A": 2.43, "Cl_to_that_A": 4.42, "over_the_lowest_form_eV": {"r²SCAN": 0.86}}], "lowest_form_over_the_lowest_state_of_Cl_here_eV": {"r²SCAN": 0.28, "PBEsol": 0.48, "RPBE": 0.24}, "main_hops": [{"hop": 1, "between_forms": ["A", "B"], "atoms_that_move_A": [["Cu", 2.44], ["Cl", 1.21]], "Cl_at_the_top": {"neighbours_A": {"Cu": [2.37, 2.4, 2.42, 2.52, 2.59, 2.71, 2.75, 2.82, 2.86, 2.86, 2.94]}, "next_atom_beyond_those_A": 3.04, "Voronoi_volume_A3": 13.3, "Bader_charge_e": -0.6}, "top_over_its_two_ends_eV": {"r²SCAN": [1.16, 0.3]}, "top_over_the_lowest_form_eV": {"r²SCAN": 1.16}}], "lowest_route_in_any_direction": {"hops_in_a_repeat": 7, "repeat_A": 2.53, "highest_hop": 1, "migration_barrier_eV": {"r²SCAN": 1.16, "PBEsol": 1.12, "RPBE": 1.01}}}, {"defect": "Cl as an interstitial, or on a site beside an interstitial Cu atom", "not_calculated": "The learned potential put this defect's forms, and any routes that it found, over 1 eV above another's."}], "at_the_interface": [{"defect": "Cl on a site", "searched": {"PET-MAD": {"starts": 20, "forms": 4}, "r²SCAN": {"forms": 2}}, "forms": [{"form": "A", "Cl": {"height_A": -1.38, "neighbours_A": {"Cu": [2.25, 2.29, 2.36, 2.44, 2.56, 2.56, 2.72, 2.76, 2.77], "N": [2.71, 2.72]}, "next_atom_beyond_those_A": 3.25, "Voronoi_volume_A3": 12.1, "from_the_nearest_Cu_site_A": 0.66, "Bader_charge_e": -0.57}, "over_the_lowest_form_eV": {"r²SCAN": 0.0}}], "lowest_form_over_the_lowest_state_of_Cl_here_eV": {"r²SCAN": 0.16, "PBEsol": 0.0, "RPBE": 0.1}}, {"defect": "Cl in place of Cu, with one Cu vacancy", "searched": {"PET-MAD": {"starts": 96, "forms": 53, "paths": 126}, "r²SCAN": {"forms": 8, "paths": 6, "further_tops_looked_at": 7}}, "forms": [{"form": "A", "Cl": {"height_A": -1.97, "neighbours_A": {"Cu": [2.27, 2.3, 2.32, 2.35]}, "next_atom_beyond_those_A": 2.79, "Voronoi_volume_A3": 14.6, "from_the_nearest_Cu_site_A": 1.13, "Bader_charge_e": -0.58}, "emptiest_Cu_site_before_it_was_emptied": {"height_A": -0.77, "neighbours_A": {"N": [2.13, 2.14]}, "next_atom_beyond_those_A": 2.48, "Voronoi_volume_A3": 10.9}, "nearest_atom_to_that_site_now_A": 1.47, "Cl_to_that_A": 1.47, "over_the_lowest_form_eV": {"r²SCAN": 0.0}}, {"form": "B", "Cl": {"height_A": -1.35, "neighbours_A": {"Cu": [2.19, 2.33, 2.34, 2.43, 2.52], "N": [2.55]}, "next_atom_beyond_those_A": 2.86, "Voronoi_volume_A3": 13.5, "from_the_nearest_Cu_site_A": 0.81, "Bader_charge_e": -0.54}, "emptiest_Cu_site_before_it_was_emptied": {"height_A": -0.77, "neighbours_A": {"N": [2.13, 2.14]}, "next_atom_beyond_those_A": 2.48, "Voronoi_volume_A3": 10.9}, "nearest_atom_to_that_site_now_A": 2.05, "Cl_to_that_A": 2.05, "over_the_lowest_form_eV": {"r²SCAN": 0.15}}, {"form": "C", "Cl": {"height_A": -1.36, "neighbours_A": {"Cu": [2.2, 2.3, 2.36, 2.41, 2.53], "N": [2.56]}, "next_atom_beyond_those_A": 2.84, "Voronoi_volume_A3": 13.6, "from_the_nearest_Cu_site_A": 0.76, "Bader_charge_e": -0.54}, "emptiest_Cu_site_before_it_was_emptied": {"height_A": -0.77, "neighbours_A": {"N": [2.13, 2.14]}, "next_atom_beyond_those_A": 2.48, "Voronoi_volume_A3": 10.9}, "nearest_atom_to_that_site_now_A": 2.14, "Cl_to_that_A": 2.14, "over_the_lowest_form_eV": {"r²SCAN": 0.17}}, {"form": "D", "Cl": {"height_A": -1.32, "neighbours_A": {"Cu": [2.18, 2.31, 2.35, 2.4, 2.56], "N": [2.41]}, "next_atom_beyond_those_A": 2.93, "Voronoi_volume_A3": 13.4, "from_the_nearest_Cu_site_A": 0.64, "Bader_charge_e": -0.53}, "emptiest_Cu_site_before_it_was_emptied": {"height_A": -0.77, "neighbours_A": {"N": [2.13, 2.14]}, "next_atom_beyond_those_A": 2.48, "Voronoi_volume_A3": 10.9}, "nearest_atom_to_that_site_now_A": 2.12, "Cl_to_that_A": 2.12, "over_the_lowest_form_eV": {"r²SCAN": 0.2}}], "lowest_form_over_the_lowest_state_of_Cl_here_eV": {"r²SCAN": 0.0, "PBEsol": 0.0, "RPBE": 0.0}, "main_hops": [{"hop": 1, "between_forms": ["B", "D"], "atoms_that_move_A": [["Cu", 2.51], ["Cl", 1.79]], "Cl_at_the_top": {"height_A": -1.37, "neighbours_A": {"Cu": [2.2, 2.25, 2.3, 2.43, 2.57, 2.77], "N": [2.74, 2.75]}, "next_atom_beyond_those_A": 2.83, "Voronoi_volume_A3": 12.5, "Bader_charge_e": -0.56}, "top_over_its_two_ends_eV": {"r²SCAN": [0.62, 0.57]}, "top_over_the_lowest_form_eV": {"r²SCAN": 0.77}}, {"hop": 2, "between_forms": ["one that isn't listed", "D"], "atoms_that_move_A": [["Cu", 2.29]], "Cu_at_the_top": {"height_A": -0.84, "neighbours_A": {"N": [1.91], "Cu": [2.27, 2.37, 2.39, 2.6]}, "next_atom_beyond_those_A": 2.67, "Voronoi_volume_A3": 13.3, "Bader_charge_e": 0.37}, "top_over_the_lowest_form_eV": {"r²SCAN": 0.82}}, {"hop": 3, "between_forms": ["one that isn't listed", "one that isn't listed"], "atoms_that_move_A": [["Cu", 2.28]], "Cu_at_the_top": {"height_A": -0.86, "neighbours_A": {"N": [1.92], "Cu": [2.29, 2.37, 2.39, 2.56]}, "next_atom_beyond_those_A": 2.7, "Voronoi_volume_A3": 13.2, "Bader_charge_e": 0.37}, "top_over_the_lowest_form_eV": {"r²SCAN": 0.84}}, {"hop": 4, "between_forms": ["B", "C"], "atoms_that_move_A": [["Cu", 2.51]], "Cu_at_the_top": {"height_A": -0.84, "neighbours_A": {"N": [1.9], "Cl": [2.2], "Cu": [2.29, 2.35]}, "next_atom_beyond_those_A": 2.81, "Voronoi_volume_A3": 13.7, "Bader_charge_e": 0.51}, "top_over_its_two_ends_eV": {"r²SCAN": [0.72, 0.7]}, "top_over_the_lowest_form_eV": {"r²SCAN": 0.87}}], "lowest_route_along_[-101]": {"hops_in_a_repeat": 7, "repeat_A": {"[-101]": 2.53, "[1-21]": 4.38}, "highest_hop": 4, "migration_barrier_eV": {"r²SCAN": 0.87, "PBEsol": 0.88, "RPBE": 0.67}}, "lowest_route_along_[1-21]": {"hops_in_a_repeat": 7, "repeat_A": {"[-101]": 2.53, "[1-21]": 4.38}, "highest_hop": 4, "migration_barrier_eV": {"r²SCAN": 0.87, "PBEsol": 0.88, "RPBE": 0.67}}}, {"defect": "Cl as an interstitial, or on a site beside an interstitial Cu atom", "not_calculated": "The learned potential put this defect's forms, and any routes that it found, over 1 eV above another's."}], "result": {"in the perfect crystal": {"carried_in_r²SCAN_by": "Cl in place of Cu, with one Cu vacancy", "activation_energy_eV": {"r²SCAN": 1.44, "PBEsol": 1.6, "RPBE": 1.25}}, "along [-101]": {"carried_in_r²SCAN_by": "Cl in place of Cu, with one Cu vacancy", "activation_energy_eV": {"r²SCAN": 0.87, "PBEsol": 0.88, "RPBE": 0.67}}, "along [1-21]": {"carried_in_r²SCAN_by": "Cl in place of Cu, with one Cu vacancy", "activation_energy_eV": {"r²SCAN": 0.87, "PBEsol": 0.88, "RPBE": 0.67}}, "segregation_energy_eV_negative_if_bound": {"r²SCAN": -0.4, "PBEsol": -0.21, "RPBE": -0.51}, "easiest_top_over_the_lowest_state_in_the_perfect_crystal_eV": {"r²SCAN": 0.47, "PBEsol": 0.66, "RPBE": 0.16}, "easiest_direction_less_the_perfect_crystal_eV": {"r²SCAN": -0.58, "PBEsol": -0.72, "RPBE": -0.58}, "agreement": "The methods agree on the sign. In r²SCAN, PBEsol and RPBE the activation energy is lower along the interface. They span 0.14 eV, or 19% of the largest.", "with_the_segregation_energy_counted": {"about": "That difference plus the segregation energy is the change in the activation energy of the flux of Cl, while it's dilute and in equilibrium with the perfect crystal. A strongly bound one soon fills its sites, and then gains less.", "easiest_direction_less_the_perfect_crystal_eV": {"r²SCAN": -0.97, "PBEsol": -0.93, "RPBE": -1.09}, "agreement": "The methods agree on the sign. In r²SCAN, PBEsol and RPBE that flux has a lower activation energy along the interface. They span 0.16 eV, or 15% of the largest."}, "log10_rates": {"about": "The common logarithm of (kT/h) exp(−E/kT), per second, with that activation energy as E. The prefactor is assumed, and entropies and correlation are left out, so it may be off by a few powers of ten.", "at_100_C": {"easiest direction": {"r²SCAN": 1.1, "PBEsol": 1.0, "RPBE": 3.8, "spread": 2.8}, "perfect crystal": {"r²SCAN": -6.6, "PBEsol": -8.7, "RPBE": -4.0, "spread": 4.7}}, "at_400_C": {"easiest direction": {"r²SCAN": 6.6, "PBEsol": 6.6, "RPBE": 8.1, "spread": 1.5}, "perfect crystal": {"r²SCAN": 2.4, "PBEsol": 1.2, "RPBE": 3.8, "spread": 2.6}}}}, "structures": {"of": "Cl in place of Cu, with one Cu vacancy, at the interface, relaxed in r²SCAN", "cell_A": [[7.5849, 4.3791, 0.0], [-7.5849, 4.3791, 0.0], [0.0, 0.0, 23.9352]], "interface_at_z_A": 11.97, "symbols": "Ta Ta Ta N N N Ta Ta Ta N N N Ta Ta Ta N N N Cu Cu Cu Cu Cu Cu Cu Cu Cu Cu Cu Cu N N N Ta Ta Ta N N N Ta Ta Ta N N N N N N Ta Ta Ta N N N Ta Ta Ta N N N N N N Ta Ta Ta N N N Ta Ta Ta N N N Cu Cu Cu Cu Cu Cu Cu Cu Cu Cu Cu Cu Cu Cu Cu Cu Cu Cu Cu Cu Cu Cu Cu Cu Cu Cu Cu Cu Cu Cu Cu Cu Cu Cu Cu Cu Cu Cu Cu Cu Cu Cu Cu Cu Cu Cu Cu Cu Cu Cu Cu Cu Cu Cu Cu Cu Cu Cu Cu Cu Cu Cu Cu Cu Cu Cu Cu Cu Cu Cu Cl", "lowest_form_A": [[-1.68, 2.92, 19.83], [3.37, 0.01, 19.83], [0.84, 1.46, 19.83], [1.68, 2.92, 20.98], [1.68, 0.0, 21.09], [-0.84, 1.46, 21.1], [-4.21, 7.3, 19.83], [0.84, 4.39, 19.83], [-1.69, 5.84, 19.83], [-0.84, 7.3, 20.98], [-0.84, 4.38, 21.09], [-3.37, 5.84, 21.1], [0.85, 7.3, 19.83], [5.9, 4.39, 19.83], [3.37, 5.84, 19.83], [4.21, 7.3, 20.98], [4.21, 4.38, 21.09], [1.68, 5.84, 21.1], [1.68, 2.92, 22.86], [2.97, 0.68, 22.65], [0.45, 0.78, 22.65], [-0.9, 2.92, 22.65], [-0.84, 7.3, 22.86], [0.45, 5.06, 22.65], [-2.08, 5.16, 22.65], [-3.43, 7.3, 22.65], [4.21, 7.3, 22.86], [5.5, 5.06, 22.65], [2.98, 5.16, 22.65], [1.63, 7.3, 22.65], [1.69, 2.93, 12.87], [1.7, 0.0, 12.75], [-0.85, 1.43, 12.76], [-1.66, 2.93, 13.97], [3.37, 0.01, 14.02], [0.83, 1.46, 14.0], [1.68, 2.92, 15.51], [1.68, 0.01, 15.5], [-0.84, 1.47, 15.5], [3.37, 2.92, 16.93], [3.37, 0.0, 16.92], [0.84, 1.46, 16.92], [1.68, 2.92, 18.34], [1.68, 0.0, 18.34], [-0.84, 1.46, 18.34], [-0.84, 7.31, 12.88], [-0.85, 4.44, 12.79], [-3.37, 5.85, 12.78], [-4.21, 7.31, 14.02], [0.84, 4.38, 14.02], [-1.69, 5.85, 14.04], [-0.84, 7.3, 15.52], [-0.84, 4.38, 15.51], [-3.38, 5.84, 15.51], [0.84, 7.3, 16.93], [0.84, 4.38, 16.92], [-1.69, 5.84, 16.93], [-0.84, 7.3, 18.34], [-0.84, 4.38, 18.34], [-3.37, 5.84, 18.35], [4.22, 7.3, 12.86], [4.22, 4.38, 12.76], [1.7, 5.84, 12.77], [0.85, 7.31, 14.02], [5.89, 4.39, 14.03], [3.37, 5.84, 14.02], [4.21, 7.3, 15.5], [4.21, 4.39, 15.51], [1.68, 5.85, 15.51], [5.9, 7.3, 16.92], [5.9, 4.38, 16.93], [3.37, 5.84, 16.92], [4.22, 7.3, 18.34], [4.21, 4.38, 18.34], [1.68, 5.84, 18.34], [2.95, 2.16, 0.84], [4.23, 0.01, 0.84], [1.68, -0.0, 0.77], [0.4, 2.19, 0.84], [-0.84, 1.45, 2.9], [-2.1, 3.64, 2.88], [0.42, 3.64, 2.88], [1.68, 1.44, 2.88], [0.42, 0.7, 4.93], [-0.84, 2.9, 4.94], [1.7, 2.9, 4.95], [2.95, 0.72, 4.94], [1.69, -0.02, 7.0], [0.43, 2.16, 6.99], [2.96, 2.18, 7.02], [4.2, -0.01, 6.99], [1.74, 1.39, 9.05], [-0.86, 1.31, 9.06], [-2.19, 3.68, 8.98], [1.86, 2.89, 11.0], [3.02, 0.66, 11.21], [0.46, 0.76, 11.23], [-3.28, 2.92, 10.99], [0.43, 6.54, 0.84], [1.7, 4.39, 0.84], [-0.84, 4.37, 0.77], [-2.13, 6.56, 0.84], [-3.37, 5.83, 2.9], [-4.63, 8.02, 2.88], [-2.11, 8.02, 2.88], [-0.84, 5.82, 2.88], [-2.11, 5.09, 4.94], [-3.36, 7.28, 4.95], [-0.83, 7.27, 4.95], [0.44, 5.09, 4.95], [-0.83, 4.36, 6.97], [-2.1, 6.53, 7.02], [0.45, 6.53, 7.02], [1.69, 4.36, 7.03], [-2.1, 8.0, 9.08], [-0.82, 5.82, 9.06], [-3.36, 5.83, 9.16], [-4.57, 8.03, 9.04], [-0.8, 7.29, 11.0], [0.5, 5.13, 11.3], [-2.04, 5.15, 11.25], [-3.35, 7.3, 11.21], [5.48, 6.54, 0.84], [6.76, 4.39, 0.84], [4.21, 4.37, 0.77], [2.93, 6.57, 0.84], [1.69, 5.83, 2.91], [0.43, 8.01, 2.88], [2.94, 8.02, 2.87], [4.21, 5.82, 2.87], [2.96, 5.09, 4.95], [1.7, 7.28, 4.95], [4.21, 7.28, 4.94], [5.48, 5.08, 4.93], [4.23, 4.36, 6.99], [2.96, 6.53, 7.02], [5.49, 6.54, 6.99], [6.75, 4.34, 6.99], [2.95, 7.99, 9.08], [4.24, 5.8, 9.07], [1.71, 5.81, 9.13], [0.46, 8.0, 9.07], [5.58, 5.09, 11.23], [3.05, 5.16, 11.18], [1.68, 7.3, 11.19], [-0.14, 3.28, 9.99]], "top_of_the_easiest_route_A": [[-1.68, 2.92, 19.83], [3.37, 0.01, 19.83], [0.84, 1.46, 19.83], [1.68, 2.92, 20.98], [1.68, 0.0, 21.09], [-0.84, 1.46, 21.1], [-4.21, 7.3, 19.83], [0.84, 4.39, 19.83], [-1.69, 5.84, 19.83], [-0.84, 7.3, 20.98], [-0.84, 4.38, 21.09], [-3.37, 5.84, 21.1], [0.85, 7.3, 19.83], [5.9, 4.39, 19.83], [3.37, 5.84, 19.83], [4.21, 7.3, 20.98], [4.21, 4.38, 21.09], [1.68, 5.84, 21.1], [1.68, 2.92, 22.86], [2.97, 0.68, 22.65], [0.45, 0.78, 22.65], [-0.9, 2.92, 22.65], [-0.84, 7.3, 22.86], [0.45, 5.06, 22.65], [-2.08, 5.16, 22.65], [-3.43, 7.3, 22.65], [4.21, 7.3, 22.86], [5.5, 5.06, 22.65], [2.98, 5.16, 22.65], [1.63, 7.3, 22.65], [1.67, 2.91, 12.87], [1.63, -0.01, 12.91], [-0.88, 1.49, 12.78], [-1.7, 2.92, 14.02], [3.37, 0.02, 14.02], [0.84, 1.46, 14.01], [1.69, 2.92, 15.52], [1.69, -0.0, 15.53], [-0.85, 1.46, 15.51], [3.37, 2.92, 16.93], [3.37, 0.0, 16.93], [0.84, 1.46, 16.93], [1.68, 2.92, 18.34], [1.68, 0.0, 18.35], [-0.84, 1.46, 18.35], [-0.86, 7.32, 12.86], [-0.84, 4.38, 12.78], [-3.32, 5.86, 12.83], [-4.21, 7.3, 14.01], [0.84, 4.38, 14.03], [-1.67, 5.84, 14.04], [-0.84, 7.31, 15.52], [-0.84, 4.38, 15.52], [-3.37, 5.84, 15.52], [0.84, 7.3, 16.93], [0.84, 4.38, 16.93], [-1.68, 5.84, 16.93], [-0.84, 7.3, 18.34], [-0.84, 4.38, 18.35], [-3.37, 5.84, 18.35], [4.19, 7.33, 12.86], [4.2, 4.4, 12.76], [1.66, 5.8, 12.79], [0.86, 7.28, 14.02], [5.9, 4.39, 14.01], [3.36, 5.84, 14.01], [4.21, 7.3, 15.51], [4.21, 4.38, 15.5], [1.69, 5.84, 15.52], [5.9, 7.3, 16.93], [5.9, 4.38, 16.92], [3.37, 5.84, 16.92], [4.21, 7.3, 18.34], [4.21, 4.38, 18.34], [1.68, 5.84, 18.35], [2.96, 2.17, 0.83], [4.23, 0.02, 0.83], [1.68, 0.0, 0.76], [0.4, 2.2, 0.83], [-0.85, 1.47, 2.88], [-2.1, 3.65, 2.86], [0.41, 3.66, 2.86], [1.68, 1.46, 2.86], [0.42, 0.74, 4.9], [-0.85, 2.93, 4.92], [1.69, 2.92, 4.91], [2.96, 0.74, 4.91], [1.69, -0.0, 6.92], [0.39, 2.21, 6.95], [2.98, 2.21, 6.96], [4.23, 0.02, 6.97], [0.4, 3.67, 9.07], [1.6, 1.5, 8.87], [-0.82, 1.46, 9.13], [-2.07, 3.65, 9.06], [1.66, 2.93, 10.98], [-0.85, 2.89, 11.22], [0.43, 6.55, 0.83], [1.7, 4.39, 0.83], [-0.84, 4.38, 0.76], [-2.13, 6.58, 0.83], [-3.37, 5.84, 2.88], [-4.63, 8.03, 2.86], [-2.1, 8.04, 2.86], [-0.84, 5.84, 2.86], [-2.1, 5.12, 4.92], [-3.36, 7.31, 4.91], [-0.83, 7.31, 4.92], [0.42, 5.1, 4.93], [-0.85, 4.39, 6.98], [-2.07, 6.59, 6.97], [0.44, 6.55, 6.96], [1.68, 4.37, 7.0], [-2.12, 8.07, 9.06], [-0.8, 5.8, 9.05], [-3.24, 5.91, 9.0], [-4.62, 8.1, 9.06], [-0.88, 7.22, 10.97], [0.53, 5.11, 11.22], [-2.02, 5.14, 11.24], [-3.35, 7.36, 11.24], [5.48, 6.55, 0.83], [6.76, 4.4, 0.83], [4.21, 4.38, 0.76], [2.93, 6.58, 0.83], [1.68, 5.84, 2.88], [0.43, 8.03, 2.86], [2.95, 8.04, 2.86], [4.21, 5.83, 2.87], [2.95, 5.1, 4.94], [1.7, 7.3, 4.91], [4.21, 7.3, 4.92], [5.47, 5.12, 4.93], [4.22, 4.38, 6.98], [2.95, 6.54, 6.98], [5.47, 6.58, 7.0], [6.73, 4.42, 6.96], [2.94, 7.94, 8.94], [4.25, 5.83, 9.08], [1.69, 5.86, 9.15], [0.37, 8.0, 8.92], [4.24, 7.28, 10.99], [5.67, 5.07, 11.2], [2.99, 5.19, 11.21], [1.03, 8.46, 11.13], [2.86, 0.81, 10.62]]}, "run_times": ["search for forms and paths on the learned potential PET-MAD, 14 runs (107 to 147 atoms): 2 to 2,142 s each on 8 vCPUs (AMD EPYC, Intel Xeon).", "search for forms and paths on the learned potential PET-MAD, 2 runs (146 to 148 atoms): 1,235 to 3,106 s each on 16 vCPUs (AMD EPYC).", "r²SCAN relaxations of forms, paths and saddles in the DFT code, 19 runs (107 to 147 atoms): 175 to 3,788 s each on 8 vCPUs (AMD EPYC, Intel Xeon).", "r²SCAN single point, with a search for lower electronic states, in the DFT code, 2 runs (147 atoms): 881 to 1,912 s each on 16 vCPUs (AMD EPYC, Intel Xeon 6975P-C).", "PBEsol stresses of the perfect crystal, for its lattice, in the DFT code (1 atoms): 4 s on 16 vCPUs (AMD EPYC).", "PBEsol single point, with a search for lower electronic states, in the DFT code, 2 runs (147 atoms): 477 to 715 s each on 16 vCPUs (AMD EPYC).", "RPBE stresses of the perfect crystal, for its lattice, in the DFT code (1 atoms): 5 s on 16 vCPUs (AMD EPYC).", "RPBE single point, with a search for lower electronic states, in the DFT code, 2 runs (147 atoms): 590 to 908 s each on 16 vCPUs (AMD EPYC, Intel Xeon).", "r²SCAN relaxations of forms, paths and saddles in the DFT code, in which at least one calculation stopped for want of memory, 5 runs: 887 to 3,649 s each on 8 vCPUs (AMD EPYC, Intel Xeon).", "r²SCAN relaxations of forms, paths and saddles in the DFT code, 5 runs (146 atoms): 474 to 1,652 s each on 16 vCPUs (AMD EPYC, Intel Xeon).", "r²SCAN single point, with a search for lower electronic states, in the DFT code, 13 runs (107 to 146 atoms): 36 to 95 s each on one H100.", "PBEsol single point, with a search for lower electronic states, in the DFT code, 7 runs (107 to 146 atoms): 25 to 38 s each on one H100.", "RPBE single point, with a search for lower electronic states, in the DFT code, 7 runs (107 to 146 atoms): 23 to 48 s each on one H100."]}